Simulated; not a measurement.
{"material": "I-42d AgGaTe₂(101) on F-43m GaN(110)", "family": "junctions of semiconductors and insulators", "design": {"substrate": "GaN F-43m", "film": "AgGaTe2", "fit": 1}, "method": "One abrupt interface between two stoichiometric slabs in vacuum, at 0 K, with the film strained to the substrate. Indices are on the axes of each space group's standard setting. Each crystal was relaxed beforehand in r²SCAN+rVV10 in VASP. The learned potential PET-MAD ranked its faces and endings, and with D3 chose the arrangement, and but for magnetic metals and some other magnets set the film's thinning and inner displacements and each slab's far face, which DFT holds as they are. r²SCAN+rVV10 in our DFT code (PAW, 480 eV, dipole correction) relaxed up to 6 Å on each side of the interface, and the same atoms of each slab alone, for up to three pairs of endings. The values are those of the pair with the highest work of separation less the cost of its two cuts, which is the potential's less what the bare slabs gain in DFT. Band edges are those of the unstrained bulk crystals in HSE06, plus any spin–orbit shift from r²SCAN in VASP, lined up by the atoms' potentials in each slab's middle, and followed to the interface along any field there.", "check_against_measurements": {"summary": "The valence offsets were compared with published measurements on 103 pairs, whatever face was measured, and the conduction offsets on 40, many of them derived from measured gaps. They were 0.91 and 0.93 eV off (root mean square). Half of the valence offsets were within 0.38 eV, but 19 missed by over 1 eV, and the worst by 3.9 eV. Sorted afterwards, those with a face that is said to be made neutral by a partly filled plane, or with a warning of a field, did no better than predicting no change, and those with a gap of over 6 eV were about 1.2 eV off. The work and the dipole are unchecked. About a fifth of the library was added after this comparison: most of its magnets, ordered alloys and semimetals, every crystal of over 24 atoms, and those with Pr, Nd or a noble gas.", "properties": {"valence offset": {"bar": "missed, with a mean error in a change of 0.92 eV, against a bar of 0.35 and 1.76 for predicting no change", "least_change_taken_as_resolved": "0.95 eV"}, "conduction offset": {"bar": "missed, with a mean error in a change of 0.70 eV, against a bar of 0.35 and 1.42 for predicting no change", "least_change_taken_as_resolved": "0.95 eV"}}}, "known_limit": "Our DFT code often warns that a k-mesh, which is shifted off Γ, lacks the crystal's symmetry. For 107 bulk crystals with that warning, the HSE06 gaps were within 0.1 eV of VASP's. Its effect on the slabs is untested.", "warnings": ["Nothing tests how far the two crystals would react in time, or whether this interface could be grown. Other faces, endings or oxygen contents can give very different values."], "caution": "Some of these results are doubtful; see the notes after them.", "substrate": {"formula": "GaN", "space_group": "F-43m", "lattice_lengths_A": [4.497, 4.497, 4.497], "face": "(110)", "cells_in_the_ending": 1, "outer_planes_before_relaxing": "GaN, GaN at 1.6 Å", "on_the_relaxed_bare_face": "each element's outermost atom lies at a depth of 0.0 Å for N and 0.2 Å for Ga", "hse06_gap_eV": 3.0, "r2scan_rvv10_gap_without_spin_orbit_coupling_eV": 2.14, "spin_orbit_coupling_included": true, "bare_ionisation_energy_eV": 6.66, "bare_electron_affinity_eV": 3.66}, "film": {"formula": "AgGaTe2", "space_group": "I-42d", "lattice_lengths_A": [6.32, 6.32, 12.068], "face": "(101)", "cells_in_the_ending": 1, "outer_planes_before_relaxing": "Te, Ga at 0.6 Å, Te at 1.3 Å, Ga at 2.0 Å", "on_the_relaxed_bare_face": "each element's outermost atom lies at a depth of 0.0 Å for Te, 1.2 Å for Ga and 3.2 Å for Ag", "note": "The lattice lengths are the unstrained crystal's, and the bare levels the strained film's.", "hse06_gap_eV": 1.06, "r2scan_rvv10_gap_without_spin_orbit_coupling_eV": 0.77, "spin_orbit_coupling_included": true, "bare_ionisation_energy_eV": 5.21, "bare_electron_affinity_eV": 4.16}, "fit": "2 cells of AgGaTe₂(101) on 6 of GaN(110), with [010] along [1-10], in 85.8 Å² and 208 atoms; the film is strained by +0.6% and −1.0% in the plane and +0.1% along its normal", "values": {"valence_offset_eV": 1.61, "conduction_offset_eV": -0.34, "work_of_separation_J_per_m2": 0.7, "shortest_distance_across_A": 1.95, "interface_dipole_eV": 0.16, "alignment": "straddling (type I), with the lower conduction edge in AgGaTe₂ and the higher valence edge in AgGaTe₂"}, "standard_errors": {}, "definitions": {"valence_offset_eV": "The film's valence edge less the substrate's.", "conduction_offset_eV": "The film's conduction edge less the substrate's.", "work_of_separation_J_per_m2": "The energy to part the interface into two relaxed slabs, with the film still strained.", "shortest_distance_across_A": "The shortest distance between an atom of the substrate and one of the film.", "interface_dipole_eV": "How far joining raises the film's levels against the substrate's, from where a common vacuum level puts them."}, "search": ["the learned potential PET-MAD, with D3's dispersion, relaxed 32 placings of 2 pairs of endings, and has a work of separation of 0.65 J/m² for this one", "GaN ends, before relaxing and in one cell of its face, in GaN, GaN at 1.6 Å", "AgGaTe₂ ends, before relaxing and in one cell of its face, in Te, Ga at 0.6 Å, Te at 1.3 Å, Ga at 2.0 Å"], "other_endings": ["in the same DFT with AgGaTe₂ ending in Ag, Te at 0.7 Å, Ag at 1.4 Å, Te at 2.2 Å, which ranks 0.09 J/m² behind: valence offset +1.71 eV, conduction offset −0.24 eV, dipole +0.15 eV and work of separation 0.61 J/m², with a bare ionisation energy of 5.11 eV for AgGaTe₂ and Ag–N nearest across (its joined cell's furthest atom, of Ag, moved 2.15 Å; less sure, for a rearranged joined cell and a rearranged bare slab)"], "bonding": "shortest distance across 1.95 Å (Ga–N, the film's atom first); contacts within 1.17 times their covalent radii and 0.7 Å of both atoms' shortest: Ga–N 2.3 per nm² at 1.95–2.03 Å, Te–N 1.2 per nm² at 2.16 Å, Ga–Ga 1.2 per nm² at 2.42 Å, Te–Ga 2.3 per nm² at 2.59–2.83 Å", "structure": {"cell_A": [[6.359, 0.0, 0.0], [0.0, 13.49, 0.0], [0.0, 0.0, 53.76]], "symbols": "Ga N Ga N Ga N Ga N Ga N Ga N Ga N Ga N Ga N Ga N Ga N Ga N Ga N Ga N Ga N Ga N Ga N Ga N Ga N Ga N Ga N Ga N Ga N Ga N Ga N Ga N Ga N Ga N Ga N Ga N Ga N Ga N Ga N Ga N Ga N Ga N Ga N Ga N Ga N Ga N Ga N Ga N Ga N Ga N Ga N Ga N Ga N Ga N Ga N Ga N Ga N Ga N Ga N Ga N Ga N Ga N Ga N Ga N Ga N Ga N Ga N Ga N Ga N Ga N Ga N Ga N Ga N Ga N Ga N Ga N Ga N Ga N Ag Te Ag Te Ga Te Ga Te Ag Te Ag Te Ga Te Ga Te Ag Te Ag Te Ga Te Ga Te Ag Te Ag Te Ga Te Ga Te Ag Te Ag Te Ga Te Ga Te Ag Te Ag Te Ga Te Ga Te Ag Te Ag Te Ga Te Ga Te Ag Te Ag Te Ga Te Ga Te", "substrate_atoms": 144, "positions_from_the_learned_potential_A": [[1.59, 2.47, 7.02], [3.18, 3.36, 6.79], [0.0, 0.02, 8.35], [1.59, 1.12, 8.39], [1.59, 2.26, 10.0], [0.0, 3.38, 9.97], [0.0, 0.0, 11.57], [1.59, 1.12, 11.57], [1.59, 2.25, 13.16], [0.0, 3.37, 13.16], [3.18, 0.0, 14.75], [1.59, 1.12, 14.75], [1.59, 2.25, 16.34], [3.18, 3.37, 16.34], [0.0, 0.0, 17.93], [1.59, 1.12, 17.93], [1.59, 2.24, 19.53], [0.0, 3.36, 19.52], [6.36, 0.02, 21.1], [1.58, 1.15, 21.18], [1.54, 2.27, 22.82], [6.3, 3.37, 22.75], [6.19, 13.46, 24.18], [1.5, 0.98, 24.41], [1.59, 6.96, 7.02], [3.18, 7.86, 6.79], [0.0, 4.51, 8.35], [1.59, 5.61, 8.39], [1.59, 6.75, 10.0], [0.0, 7.88, 9.97], [0.0, 4.5, 11.57], [1.59, 5.62, 11.57], [1.59, 6.74, 13.16], [0.0, 7.87, 13.16], [3.18, 4.5, 14.75], [1.59, 5.62, 14.75], [1.59, 6.74, 16.34], [3.18, 7.87, 16.34], [0.0, 4.5, 17.93], [1.59, 5.62, 17.93], [1.59, 6.73, 19.5], [6.36, 7.85, 19.5], [0.0, 4.47, 21.11], [1.58, 5.6, 21.07], [1.6, 6.77, 22.63], [0.04, 7.91, 22.67], [6.3, 4.68, 24.21], [1.5, 5.7, 24.17], [1.59, 11.46, 7.02], [3.18, 12.35, 6.79], [0.0, 9.01, 8.35], [1.59, 10.11, 8.39], [1.59, 11.25, 10.0], [0.0, 12.38, 9.97], [0.0, 8.99, 11.57], [1.59, 10.12, 11.57], [1.59, 11.24, 13.16], [0.0, 12.37, 13.16], [3.18, 8.99, 14.75], [1.59, 10.12, 14.75], [1.59, 11.24, 16.34], [3.18, 12.37, 16.34], [0.0, 8.99, 17.93], [1.59, 10.12, 17.93], [1.59, 11.26, 19.49], [0.0, 12.38, 19.52], [6.35, 9.01, 21.04], [1.59, 10.11, 21.07], [1.64, 11.23, 22.64], [0.02, 12.31, 22.68], [0.08, 9.22, 24.08], [1.8, 10.05, 24.26], [4.77, 2.47, 7.02], [0.0, 3.36, 6.79], [3.18, 0.02, 8.35], [4.77, 1.12, 8.39], [4.77, 2.26, 10.0], [3.18, 3.38, 9.97], [3.18, 0.0, 11.57], [4.77, 1.12, 11.57], [4.77, 2.25, 13.16], [3.18, 3.37, 13.16], [6.36, 0.0, 14.75], [4.77, 1.12, 14.75], [4.77, 2.25, 16.34], [6.36, 3.37, 16.34], [3.18, 0.0, 17.93], [4.77, 1.12, 17.93], [4.77, 2.24, 19.52], [3.18, 3.36, 19.53], [3.18, 0.03, 21.1], [4.77, 1.14, 21.12], [4.72, 2.22, 22.78], [3.14, 3.37, 22.8], [3.13, 13.46, 24.22], [4.66, 1.02, 24.26], [4.77, 6.96, 7.02], [0.0, 7.86, 6.79], [3.18, 4.51, 8.35], [4.77, 5.61, 8.39], [4.77, 6.75, 10.0], [3.18, 7.88, 9.97], [3.18, 4.5, 11.57], [4.77, 5.62, 11.57], [4.77, 6.74, 13.16], [3.18, 7.87, 13.16], [6.36, 4.5, 14.75], [4.77, 5.62, 14.75], [4.77, 6.74, 16.34], [6.36, 7.87, 16.34], [3.18, 4.5, 17.93], [4.77, 5.62, 17.93], [4.77, 6.73, 19.5], [3.18, 7.85, 19.49], [3.17, 4.48, 21.11], [4.78, 5.6, 21.1], [4.79, 6.79, 22.62], [3.19, 7.86, 22.57], [3.07, 4.74, 24.17], [4.7, 5.75, 24.28], [4.77, 11.46, 7.02], [0.0, 12.35, 6.79], [3.18, 9.01, 8.35], [4.77, 10.11, 8.39], [4.77, 11.25, 10.0], [3.18, 12.38, 9.97], [3.18, 8.99, 11.57], [4.77, 10.12, 11.57], [4.77, 11.24, 13.16], [3.18, 12.37, 13.16], [6.36, 8.99, 14.75], [4.77, 10.12, 14.75], [4.77, 11.24, 16.34], [6.36, 12.37, 16.34], [3.18, 8.99, 17.93], [4.77, 10.12, 17.93], [4.77, 11.27, 19.49], [3.17, 12.38, 19.52], [3.19, 9.0, 21.04], [4.77, 10.12, 21.04], [4.77, 11.21, 22.64], [3.18, 12.33, 22.65], [3.39, 8.87, 24.23], [4.85, 10.11, 24.17], [0.83, 7.56, 46.25], [5.14, 9.02, 46.97], [0.65, 10.4, 45.54], [2.74, 6.23, 45.05], [4.27, 8.38, 44.6], [2.74, 10.39, 43.8], [1.02, 5.75, 43.11], [5.78, 7.74, 42.52], [1.02, 9.84, 41.71], [2.48, 5.15, 41.01], [4.19, 7.19, 40.3], [2.59, 9.29, 39.5], [4.19, 11.29, 38.91], [5.88, 6.6, 38.2], [1.01, 8.65, 37.5], [5.77, 10.65, 36.9], [4.2, 6.0, 36.1], [2.48, 8.05, 35.4], [4.19, 10.1, 34.7], [5.77, 5.45, 33.9], [1.01, 7.45, 33.3], [5.88, 9.5, 32.6], [1.01, 11.55, 31.9], [2.59, 6.81, 31.3], [4.5, 8.69, 30.24], [2.34, 10.71, 29.78], [0.92, 6.61, 29.07], [5.77, 8.45, 27.69], [0.74, 10.73, 27.65], [2.74, 5.45, 27.17], [4.12, 7.09, 25.69], [2.68, 11.13, 25.93], [4.01, 0.82, 46.25], [1.97, 2.27, 46.97], [3.83, 3.66, 45.54], [5.92, 12.97, 45.05], [1.09, 1.63, 44.6], [5.92, 3.65, 43.8], [4.2, 12.49, 43.11], [2.6, 1.0, 42.52], [4.2, 3.1, 41.71], [5.66, 11.89, 41.01], [1.01, 0.45, 40.3], [5.77, 2.55, 39.5], [1.01, 4.55, 38.91], [2.7, 13.34, 38.2], [4.19, 1.9, 37.5], [2.59, 3.9, 36.9], [1.02, 12.75, 36.1], [5.66, 1.31, 35.4], [1.01, 3.35, 34.7], [2.59, 12.2, 33.9], [4.19, 0.7, 33.3], [2.7, 2.76, 32.6], [4.19, 4.81, 31.9], [5.77, 0.06, 31.3], [1.02, 2.15, 30.47], [5.79, 4.34, 29.97], [4.12, 12.7, 29.25], [2.71, 1.45, 28.41], [4.17, 3.56, 28.1], [5.74, 12.83, 26.91], [1.16, 1.33, 26.29], [6.22, 3.5, 26.51]], "relaxed_positions_A": [[1.59, 2.47, 7.02], [3.18, 3.36, 6.79], [0.0, 0.02, 8.35], [1.59, 1.12, 8.39], [1.59, 2.26, 10.0], [0.0, 3.38, 9.97], [0.0, 0.0, 11.57], [1.59, 1.12, 11.57], [1.59, 2.25, 13.16], [0.0, 3.37, 13.16], [3.18, 0.0, 14.75], [1.59, 1.12, 14.75], [1.59, 2.25, 16.34], [3.18, 3.37, 16.34], [0.0, 0.0, 17.93], [1.59, 1.12, 17.93], [1.59, 2.24, 19.54], [0.0, 3.36, 19.52], [6.36, 0.02, 21.12], [1.58, 1.15, 21.18], [1.53, 2.27, 22.82], [6.3, 3.37, 22.75], [6.19, 13.46, 24.2], [1.49, 0.99, 24.4], [1.59, 6.96, 7.02], [3.18, 7.86, 6.79], [0.0, 4.51, 8.35], [1.59, 5.61, 8.39], [1.59, 6.75, 10.0], [0.0, 7.88, 9.97], [0.0, 4.5, 11.57], [1.59, 5.62, 11.57], [1.59, 6.74, 13.16], [0.0, 7.87, 13.16], [3.18, 4.5, 14.75], [1.59, 5.62, 14.75], [1.59, 6.74, 16.34], [3.18, 7.87, 16.34], [0.0, 4.5, 17.93], [1.59, 5.62, 17.93], [1.59, 6.73, 19.5], [6.36, 7.86, 19.51], [0.0, 4.46, 21.12], [1.58, 5.6, 21.07], [1.6, 6.76, 22.64], [0.04, 7.91, 22.68], [6.3, 4.68, 24.22], [1.5, 5.7, 24.18], [1.59, 11.46, 7.02], [3.18, 12.35, 6.79], [0.0, 9.01, 8.35], [1.59, 10.11, 8.39], [1.59, 11.25, 10.0], [0.0, 12.38, 9.97], [0.0, 8.99, 11.57], [1.59, 10.12, 11.57], [1.59, 11.24, 13.16], [0.0, 12.37, 13.16], [3.18, 8.99, 14.75], [1.59, 10.12, 14.75], [1.59, 11.24, 16.34], [3.18, 12.37, 16.34], [0.0, 8.99, 17.93], [1.59, 10.12, 17.93], [1.59, 11.26, 19.5], [0.0, 12.39, 19.52], [6.35, 9.01, 21.06], [1.59, 10.11, 21.07], [1.63, 11.22, 22.65], [0.03, 12.31, 22.68], [0.08, 9.2, 24.14], [1.81, 10.04, 24.28], [4.77, 2.47, 7.02], [0.0, 3.36, 6.79], [3.18, 0.02, 8.35], [4.77, 1.12, 8.39], [4.77, 2.26, 10.0], [3.18, 3.38, 9.97], [3.18, 0.0, 11.57], [4.77, 1.12, 11.57], [4.77, 2.25, 13.16], [3.18, 3.37, 13.16], [6.36, 0.0, 14.75], [4.77, 1.12, 14.75], [4.77, 2.25, 16.34], [6.36, 3.37, 16.34], [3.18, 0.0, 17.93], [4.77, 1.12, 17.93], [4.77, 2.24, 19.52], [3.18, 3.36, 19.53], [3.18, 0.02, 21.11], [4.76, 1.14, 21.12], [4.72, 2.22, 22.79], [3.14, 3.37, 22.79], [3.12, 13.45, 24.23], [4.65, 1.02, 24.26], [4.77, 6.96, 7.02], [0.0, 7.86, 6.79], [3.18, 4.51, 8.35], [4.77, 5.61, 8.39], [4.77, 6.75, 10.0], [3.18, 7.88, 9.97], [3.18, 4.5, 11.57], [4.77, 5.62, 11.57], [4.77, 6.74, 13.16], [3.18, 7.87, 13.16], [6.36, 4.5, 14.75], [4.77, 5.62, 14.75], [4.77, 6.74, 16.34], [6.36, 7.87, 16.34], [3.18, 4.5, 17.93], [4.77, 5.62, 17.93], [4.77, 6.73, 19.51], [3.18, 7.85, 19.48], [3.17, 4.48, 21.12], [4.78, 5.59, 21.1], [4.79, 6.79, 22.63], [3.19, 7.85, 22.56], [3.08, 4.73, 24.18], [4.7, 5.75, 24.28], [4.77, 11.46, 7.02], [0.0, 12.35, 6.79], [3.18, 9.01, 8.35], [4.77, 10.11, 8.39], [4.77, 11.25, 10.0], [3.18, 12.38, 9.97], [3.18, 8.99, 11.57], [4.77, 10.12, 11.57], [4.77, 11.24, 13.16], [3.18, 12.37, 13.16], [6.36, 8.99, 14.75], [4.77, 10.12, 14.75], [4.77, 11.24, 16.34], [6.36, 12.37, 16.34], [3.18, 8.99, 17.93], [4.77, 10.12, 17.93], [4.77, 11.27, 19.49], [3.17, 12.38, 19.52], [3.18, 9.0, 21.04], [4.77, 10.12, 21.03], [4.77, 11.21, 22.65], [3.18, 12.33, 22.66], [3.4, 8.85, 24.22], [4.85, 10.09, 24.16], [0.87, 7.58, 46.25], [5.18, 9.04, 46.97], [0.69, 10.42, 45.55], [2.78, 6.25, 45.05], [4.31, 8.4, 44.61], [2.78, 10.41, 43.8], [1.06, 5.77, 43.11], [5.81, 7.76, 42.52], [1.06, 9.87, 41.71], [2.52, 5.17, 41.01], [4.23, 7.21, 40.31], [2.63, 9.31, 39.51], [4.22, 11.31, 38.91], [5.92, 6.62, 38.21], [1.04, 8.67, 37.5], [5.8, 10.67, 36.91], [4.24, 6.02, 36.11], [2.52, 8.07, 35.4], [4.23, 10.12, 34.7], [5.81, 5.47, 33.9], [1.05, 7.47, 33.3], [5.92, 9.52, 32.6], [1.04, 11.57, 31.9], [2.62, 6.83, 31.3], [4.62, 8.66, 30.21], [2.35, 10.69, 29.78], [0.89, 6.64, 29.1], [5.84, 8.47, 27.62], [0.76, 10.78, 27.64], [2.74, 5.46, 27.21], [4.1, 7.07, 25.7], [2.71, 11.12, 25.92], [4.05, 0.84, 46.25], [2.0, 2.29, 46.97], [3.87, 3.68, 45.55], [5.96, 12.99, 45.05], [1.13, 1.65, 44.61], [5.96, 3.67, 43.8], [4.24, 12.52, 43.11], [2.63, 1.02, 42.52], [4.24, 3.12, 41.71], [5.69, 11.91, 41.01], [1.05, 0.47, 40.31], [5.81, 2.57, 39.51], [1.05, 4.57, 38.91], [2.74, 13.36, 38.21], [4.22, 1.92, 37.5], [2.62, 3.92, 36.91], [1.06, 12.77, 36.11], [5.69, 1.33, 35.4], [1.05, 3.37, 34.7], [2.63, 12.22, 33.9], [4.22, 0.72, 33.3], [2.74, 2.78, 32.6], [4.22, 4.83, 31.9], [5.8, 0.08, 31.3], [1.06, 2.19, 30.49], [5.81, 4.35, 29.97], [4.08, 12.72, 29.34], [2.7, 1.44, 28.41], [4.17, 3.56, 28.1], [5.73, 12.86, 26.93], [1.16, 1.34, 26.3], [6.22, 3.51, 26.53]], "largest_force_eV_per_A": 0.043}, "notes_on_the_results": {"warnings": ["The joined cell has rearranged, moving an atom of Te in AgGaTe₂ by 1.4 Å, and another search could end elsewhere.", "The crystals have begun to react or mix, and the values include that. These atoms have lost at least half of their shortest bonds to their own crystal, and are bonded to the other: 1 Te of AgGaTe₂ (from Ga to N)."]}, "run_times": ["structure search with the learned potential PET-MAD and D3 (208 atoms): 764 s on 16 vCPUs (AMD EPYC).", "r²SCAN+rVV10 potentials and edges of a bulk crystal in our DFT code, 2 runs (2 to 8 atoms): 6 to 8 s each on 16 vCPUs (AMD EPYC).", "HSE06 band edges of a bulk crystal in our DFT code, 2 runs (2 to 8 atoms): 4 to 13 s each on 16 vCPUs (AMD EPYC).", "r²SCAN+rVV10 relaxation of a slab in our DFT code, 5 runs (64 to 208 atoms): 123 to 1,793 s each on 16 vCPUs (AMD EPYC, Intel Xeon).", "r²SCAN+rVV10 single point of a slab in our DFT code, 5 runs (64 to 208 atoms): 50 to 500 s each on 16 vCPUs (AMD EPYC)."]}